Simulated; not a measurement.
{"reaction": "Cu(iPr-amd) + NH2 → Cu(CH3CH(CH3)NC(CH2)NCH(CH3)CH3) + NH3", "what": "Abstraction in the gas: NH2 takes H from C.", "abbreviations": {"iPr-amd": "N,N'-diisopropylacetamidinate, C8H17N2"}, "about": "One reaction of two uncharged molecules in the gas. The first is a precursor for atomic layer or chemical vapour deposition, a fragment of one or the product of its earlier exchanges, and the other a co-reactant, etchant, by-product or radical that it may meet. Such reactions run where doses overlap, and are only analogues of those on a surface. The reaction was listed by rule, so the same pair may react faster in another way, and its molecules may never have been made. Each is taken as a monomer, though some, such as BH3 and many of Al's, dimerise. Formulas show which atoms are joined, and no multiple bonds.", "method": {"program": "PySCF 2.15.1, in Gaussian basis sets with density fitting. Elements beyond Kr have scalar-relativistic core potentials, and lighter ones no relativity.", "search": "The learned potential OrbMol-v2 searched each molecule's shapes, conformers and spins. It sought the path from random guesses with the bonds half made, and by drawing the free molecules together, and followed each saddle down on both sides. Isomers of one complex are taken to interconvert freely.", "structures": "The lowest few forms of each molecule and the lowest path's saddles were relaxed in ωB97X-D3(BJ), in def2-TZVP with def2-SVP on C and H. So were that path's intermediates, and the reactants' complex and the deepest one where the potential binds them by over 34 kJ/mol, in one whole spin. That functional also gave the harmonic vibrations (by finite differences), the dipoles, the Mayer bond orders and the Hirshfeld charges, whose free atoms are spherical, spin-restricted Hartree–Fock ones.", "energies": "Single points on those structures in def2-TZVPD, with no counterpoise correction. ωB97M-V is the main method, and each molecule has the spin that is lowest in it. Open shells are unrestricted, and so is a singlet saddle, pair's complex or molecule with a partly filled d shell, where ωB97X-D3(BJ) finds that lower. Those states were tested for stability only in that functional, from which the others start. The d⁰ molecules of Cr, Ru and Os were tested too, unless a doubt says otherwise, but are taken as open shells only where all four functionals prefer that by 8 kJ/mol or more, since exact exchange favours it. Other singlet molecules are restricted and untested. r²SCAN has no exact exchange, and usually puts barriers too low. Spin–orbit coupling is left out, but for the levels of free O, OH and halogen atoms, which are from separate first-order PBE0 runs in our DFT code.", "thermal_terms": "Ideal gases at 1 bar, of rigid rotors with unscaled harmonic vibrations, each in one conformer. The entropy of modes under about 100 cm⁻¹ is damped by Grimme's formula. All the methods share these terms.", "rates": "Transition-state theory from the free reactants over each saddle, with Eckart's tunnelling. That is in series with their meeting, as hard spheres 5 Å across, and with the products' parting, by detailed balance with such a meeting (or for a single product, with its falling apart at kT/h). They're forward rates, in the limit of high pressure, with any complex in a steady state. An error of 10 kJ/mol changes one eightfold at 300 °C. The shared entropies' error can be tenfold too, and isn't in the spread."}, "known_errors": ["Against measurements on small molecules, ωB97M-V missed three of our five marks. Its reaction enthalpies are off by 7 kJ/mol on average (8%) in 27 cases with no transition metal, which passed, and by 20 (24%) in 14 with one, which missed. Its 16 rates of abstraction are off threefold on average, which passed. Its 12 other rates are off twentyfold, and their changes between like cases by 106%, which missed. The worst are its only two of transition metals: Ti(NMe2)4 with NH3 is ten million times too slow, for no known reason, and Fe(CO)4 with H2, which changes spin, 20,000 times too fast. Its 20 activation energies are off by 7 kJ/mol (42%), which missed. In that order CCSD(T), which lacks that Ti case, is off by 6%, 16%, elevenfold, eightfold and 21%. Four more cases have no calculated rate. Nearly all the rates are of silanes and germanes, and none is of Mo, W, Ru, Rh or Ir, nor of an exchange between centres, a silylation, an addition to an oxo or a transfer of O.", "In 47 random cases with a rate, most of them small, a separate search from other random starts gave one over ten times higher in 1 (2%), by 300,000 times, and over ten times lower in 2.", "DFT refines only the potential's lowest saddle for a stage, unless that fails. "], "molecules": {"Cu(iPr-amd)": {"spin": "singlet", "reacting_bonds": ["C–H 1.10 Å, order 0.94"], "charges_e": ["Cu +0.36", "C -0.11"], "dipole_D": 0.46, "symmetry_number": 2}, "NH2": {"spin": "doublet", "dipole_D": 1.95, "symmetry_number": 2}, "Cu(CH3CH(CH3)NC(CH2)NCH(CH3)CH3)": {"spin": "doublet", "charges_e": ["Cu +0.37"], "dipole_D": 0.56, "symmetry_number": 2}, "NH3": {"spin": "singlet", "reacting_bonds": ["N–H 1.01 Å, order 1.00"], "charges_e": ["N -0.33"], "dipole_D": 1.7, "symmetry_number": 3}}, "reaction_enthalpy_at_298_K_kJ_mol": {"ωB97M-V": -42.7, "PW6B95-D3(BJ)": -46.5, "PBE0-D3(BJ)": -46.6, "r²SCAN-D4": -52.8, "range": "10.1 kJ/mol, 21% of their mean size", "signs": "agree"}, "of_which_zero_point_kJ_mol": 3.7, "reaction_entropy_at_298_K_J_mol_K": -1.8, "ωB97M-V_reaction_free_energy_at_1_bar_kJ_mol": {"100 °C": -42.1, "200 °C": -42.1, "300 °C": -42.1, "400 °C": -42.2}, "paths": [{"whole_spin": "doublet", "tries": 224, "path": "The lowest found. A lower one may exist.", "stages": [{"saddle_between": "the reactants' complex and the products' complex, by descents on the potential, whose saddle is like this one", "imaginary_mode_cm-1": "1492i", "enthalpy_over_the_free_reactants_at_298_K_kJ_mol": {"ωB97M-V": -4.3, "PW6B95-D3(BJ)": -10.6, "PBE0-D3(BJ)": -21.1, "r²SCAN-D4": -54.6, "range": "50.3 kJ/mol, 222% of their mean size", "signs": "agree"}, "of_which_zero_point_kJ_mol": 4.5, "entropy_at_298_K_J_mol_K": -178.4, "parting": ["C–H 1.47 Å, order 0.53"], "forming": ["N–H 1.37 Å, order 0.42"], "other_bonds_between_the_two": ["Cu–N 1.98 Å, order 0.61"], "charge_on_the_first_reactants_atoms_e": 0.19, "spin_on_them": 1.0, "structure_Å": "Cu 0.00 0.00 0.00; C -1.47 -0.26 -2.71; H -1.84 -1.21 -3.12; H -1.97 -0.04 -1.35; H -1.71 0.59 -3.36; C -0.13 -0.29 -2.16; N 0.38 -1.34 -1.47; C -0.33 -2.61 -1.47; H -1.42 -2.45 -1.46; C 0.03 -3.40 -2.74; H -0.50 -4.37 -2.76; H 1.12 -3.59 -2.76; H -0.23 -2.84 -3.64; C 0.06 -3.38 -0.21; H 1.14 -3.55 -0.18; H -0.45 -4.35 -0.16; H -0.23 -2.81 0.69; N 0.55 0.83 -1.77; C 0.03 2.14 -2.12; H -1.08 2.15 -2.09; C 0.55 3.15 -1.10; H 0.20 2.89 -0.09; H 1.65 3.16 -1.10; H 0.18 4.17 -1.33; C 0.47 2.50 -3.55; H 0.09 3.49 -3.83; H 1.57 2.52 -3.60; H 0.11 1.76 -4.27; N -1.98 0.15 0.01; H -2.40 1.04 0.26; H -2.53 -0.57 0.48"}], "lowest_complexes_found": [{"what": "the reactants' complex", "enthalpy_over_the_free_reactants_at_298_K_kJ_mol": {"ωB97M-V": -230.8, "PW6B95-D3(BJ)": -235.9, "PBE0-D3(BJ)": -243.7, "r²SCAN-D4": -271.2, "range": "40.4 kJ/mol, 16% of their mean size", "signs": "agree"}, "entropy_at_298_K_J_mol_K": -144.4, "parting": ["C–H 1.10 Å, order 0.94"], "forming": ["N–H 6.18 Å, order 0.00"], "other_bonds_between_the_two": ["Cu–N 1.79 Å, order 1.09"], "charge_on_the_first_reactants_atoms_e": 0.25, "spin_on_them": 0.69}]}], "rates": {"°C": [100, 200, 300, 400], "log10_rate_constant_cm3_per_molecule_and_s": {"ωB97M-V": [-14.9, -14.9, -14.8, -14.7], "PW6B95-D3(BJ)": [-14.2, -14.3, -14.3, -14.3], "PBE0-D3(BJ)": [-12.7, -13.1, -13.3, -13.5], "r²SCAN-D4": [-9.3, -9.6, -10.3, -10.9], "range": [5.6, 5.3, 4.5, 3.8]}, "ωB97M-V_log10_chance_per_collision": [-5.7, -5.7, -5.7, -5.6], "ωB97M-V_limited_at_300_°C_by": "a saddle", "ωB97M-V_tunnelling_factor_at_the_highest_saddle": [1.4, 1.3, 1.2, 1.1]}, "doubts": ["Some of these results are doubtful; see the notes after them."], "notes_on_the_results": {"doubts": ["Its highest saddle lies below the free reactants in electronic energy, where transition-state theory overstates the rate. No barrier was sought on the way into the complex before it.", "At 100 °C and 1 bar a complex's free energy in ωB97M-V is 134 kJ/mol under both the free reactants' and the products'. So once collisions have cooled it the pair can be held there, and the products may come far more slowly than this rate, which counts only free reactants."]}, "run_times": ["search over shapes, conformers and spins, with the learned potential OrbMol-v2, 2 runs (27 to 28 atoms): 110 to 116 s each on 16 vCPUs (AMD EPYC).", "ωB97X-D3(BJ) relaxations and vibrations, and single points in four functionals, in PySCF, 2 runs (27 to 28 atoms): 2,602 to 4,767 s each on 16 vCPUs (AMD EPYC).", "search over shapes, conformers and spins, with the learned potential OrbMol-v2, 2 runs (3 to 4 atoms): 9 to 12 s each on 4 vCPUs (AMD EPYC).", "ωB97X-D3(BJ) relaxations and vibrations, and single points in four functionals, in PySCF, 2 runs (3 to 4 atoms): 12 to 16 s each on 4 vCPUs (AMD EPYC).", "search for a reaction's path, with the learned potential OrbMol-v2, 2 runs (31 atoms): 881 to 1,099 s each on 16 vCPUs (AMD EPYC, Intel Xeon).", "ωB97X-D3(BJ) saddle search and vibrations, and single points in four functionals, in PySCF (31 atoms): 4,168 s on 16 vCPUs (AMD EPYC).", "ωB97X-D3(BJ) relaxation of a complex, its vibrations, and single points in four functionals, in PySCF (31 atoms): 6,488 s on 16 vCPUs (AMD EPYC)."]}